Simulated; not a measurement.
{"formula": "CaNb3S6", "space_group": "P6_322", "property": "plasma frequency and Fermi velocity", "method": {"name": "r²SCAN", "program": "The DFT code and BoltzTraP2 26.3.1", "known_error": "In our tests on 28 metals, its plasma frequencies missed the measured ones by 13% in the median and were mostly too high, most of all in the magnets Fe and FeSn, at 1.7 and 2.6 times the measured."}, "notes": ["BoltzTraP2 interpolated the bands from 120 irreducible k-points. The sums over the Fermi surface are at 300 K, without spin–orbit coupling. The plasma frequency is Drude's, unscreened. All electrons are taken to have one mean free path λ, which isn't calculated. Correlations that make electrons heavier are left out."], "structure": {"cell": {"a": 5.835, "c": 14.247}, "sites": [["Ca", "2c", "1/3", "2/3", 0.25], ["Nb", "2a", 0, 0, 0], ["Nb", "4f", "1/3", "2/3", 0.5005], ["S", "12i", 0.0016, 0.3329, 0.6088]], "relaxed_in": "r²SCAN", "starting_structure": "a guess, made by putting other elements into another crystal's structure, and relaxing or resizing it with learned potentials"}, "values": {"plasma_frequency_eV": 2.11, "rms_fermi_velocity_1e5_m_per_s": 3.01, "resistivity_times_mean_free_path_1e-16_ohm_m2": 34.6, "lowest_plasma_frequency_eV": 0.89, "highest_plasma_frequency_eV": 2.5, "resistivity_times_mean_free_path_along_best_axis_1e-16_ohm_m2": 25.2, "resistivity_times_mean_free_path_along_worst_axis_1e-16_ohm_m2": 139}, "ground_state": {"method": "r²SCAN", "program": "dft", "energy_above_hull_meV_per_atom": 0, "magnetic_order": "none"}, "notes_on_the_results": {"notes": ["The plasma frequency is 2.50 eV in the ab plane and 0.89 along c, with a root mean square of 2.11. On their own k-mesh, these sums have 0.39 states per eV and atom at the Fermi level.", "The resistivity times λ is 25.2 × 10⁻¹⁶ Ω m² in the ab plane and 139 along c, with a harmonic mean of 34.6."]}, "run_times": {"this_property": ["r²SCAN single point with band energies, 5 runs (20 atoms, 147 k-points): from 12 s (bands at 30 k-points) to 68 s (bands at 320 k-points) on 16 vCPUs (AMD EPYC), summing to 3.2 min.", "BoltzTraP2, band interpolation and Boltzmann transport, 3 runs (20 atoms, 6 bands): from 2 s (30 irreducible k-points) to 3 s (120 irreducible k-points) on 4 vCPUs (Intel Xeon), summing to 7 s.", "Together these used 51 vCPU-minutes."]}}